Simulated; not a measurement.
{"material": "Fm-3m HfO₂(110) on Pm-3m Na₃OCl(110)", "family": "junctions of semiconductors and insulators", "design": {"substrate": "Na3OCl", "film": "HfO2 Fm-3m", "fit": 1}, "method": "One abrupt interface between two stoichiometric slabs in vacuum, at 0 K, with the film strained to the substrate. Indices are on the axes of each space group's standard setting. Each crystal was relaxed beforehand in r²SCAN+rVV10 in VASP. The learned potential PET-MAD ranked its faces and endings, and with D3 chose the arrangement, and but for magnetic metals and some other magnets set the film's thinning and inner displacements and each slab's far face, which DFT holds as they are. r²SCAN+rVV10 in our DFT code (PAW, 480 eV, dipole correction) relaxed up to 6 Å on each side of the interface, and the same atoms of each slab alone, for up to three pairs of endings. The values are those of the pair with the highest work of separation less the cost of its two cuts, which is the potential's less what the bare slabs gain in DFT. Band edges are those of the unstrained bulk crystals in HSE06, plus any spin–orbit shift from r²SCAN in VASP, lined up by the atoms' potentials in each slab's middle, and followed to the interface along any field there.", "check_against_measurements": {"summary": "The valence offsets were compared with published measurements on 103 pairs, whatever face was measured, and the conduction offsets on 40, many of them derived from measured gaps. They were 0.91 and 0.93 eV off (root mean square). Half of the valence offsets were within 0.38 eV, but 19 missed by over 1 eV, and the worst by 3.9 eV. Sorted afterwards, those with a face that is said to be made neutral by a partly filled plane, or with a warning of a field, did no better than predicting no change, and those with a gap of over 6 eV were about 1.2 eV off. The work and the dipole are unchecked. About a fifth of the library was added after this comparison: most of its magnets, ordered alloys and semimetals, every crystal of over 24 atoms, and those with Pr, Nd or a noble gas.", "properties": {"valence offset": {"bar": "missed, with a mean error in a change of 0.92 eV, against a bar of 0.35 and 1.76 for predicting no change", "least_change_taken_as_resolved": "0.95 eV"}, "conduction offset": {"bar": "missed, with a mean error in a change of 0.70 eV, against a bar of 0.35 and 1.42 for predicting no change", "least_change_taken_as_resolved": "0.95 eV"}}}, "known_limit": "Our DFT code often warns that a k-mesh, which is shifted off Γ, lacks the crystal's symmetry. For 107 bulk crystals with that warning, the HSE06 gaps were within 0.1 eV of VASP's. Its effect on the slabs is untested.", "warnings": ["Nothing tests how far the two crystals would react in time, or whether this interface could be grown. Other faces, endings or oxygen contents can give very different values."], "caution": "Some of these results are doubtful; see the notes after them.", "substrate": {"formula": "Na3OCl", "space_group": "Pm-3m", "lattice_lengths_A": [4.433, 4.433, 4.433], "face": "(110)", "cells_in_the_ending": 1, "outer_planes_before_relaxing": "Na, NaOCl at 1.6 Å (the cut goes through a plane of Na₂, and leaves it partly filled, with Na)", "on_the_relaxed_bare_face": "each element's outermost atom lies at a depth of 0.0 Å for Na, 1.0 Å for O and 1.0 Å for Cl", "hse06_gap_eV": 3.66, "r2scan_rvv10_gap_without_spin_orbit_coupling_eV": 2.75, "spin_orbit_coupling_included": false, "bare_ionisation_energy_eV": 3.74, "bare_electron_affinity_eV": 0.07}, "film": {"formula": "HfO2", "space_group": "Fm-3m", "lattice_lengths_A": [5.038, 5.038, 5.038], "face": "(110)", "cells_in_the_ending": 1, "outer_planes_before_relaxing": "HfO₂, HfO₂ at 1.8 Å", "on_the_relaxed_bare_face": "each element's outermost atom lies at a depth of 0.0 Å for O and 0.3 Å for Hf", "note": "The lattice lengths are the unstrained crystal's, and the bare levels the strained film's.", "hse06_gap_eV": 5.43, "r2scan_rvv10_gap_without_spin_orbit_coupling_eV": 4.29, "spin_orbit_coupling_included": true, "bare_ionisation_energy_eV": 6.69, "bare_electron_affinity_eV": 1.25}, "fit": "3 cells of HfO₂(110) on 2 of Na₃OCl(110), with [1-1-2] along [1-10], in 55.6 Å² and 159 atoms; the film is strained by +1.6% and +1.6% in the plane and −1.3% along its normal", "values": {"valence_offset_eV": 0.76, "conduction_offset_eV": 2.53, "work_of_separation_J_per_m2": 1.89, "shortest_distance_across_A": 2.06, "interface_dipole_eV": 3.71, "alignment": "staggered (type II), with the lower conduction edge in Na₃OCl and the higher valence edge in HfO₂"}, "standard_errors": {}, "definitions": {"valence_offset_eV": "The film's valence edge less the substrate's.", "conduction_offset_eV": "The film's conduction edge less the substrate's.", "work_of_separation_J_per_m2": "The energy to part the interface into two relaxed slabs, with the film still strained.", "shortest_distance_across_A": "The shortest distance between an atom of the substrate and one of the film.", "interface_dipole_eV": "How far joining raises the film's levels against the substrate's, from where a common vacuum level puts them."}, "search": ["the learned potential PET-MAD, with D3's dispersion, relaxed 32 placings, and has a work of separation of 2.01 J/m² for this one", "Na₃OCl ends, before relaxing and in one cell of its face, in Na, NaOCl at 1.6 Å (the cut goes through a plane of Na₂, and leaves it partly filled, with Na)", "HfO₂ ends, before relaxing and in one cell of its face, in HfO₂, HfO₂ at 1.8 Å"], "other_endings": [], "bonding": "shortest distance across 2.06 Å (Hf–O, the film's atom first); contacts within 1.17 times their covalent radii and 0.7 Å of both atoms' shortest: Hf–O 3.6 per nm² at 2.06–2.08 Å, O–Na 14.4 per nm² at 2.08–2.66 Å", "structure": {"cell_A": [[0.0, 6.269, 0.0], [-8.865, 0.0, 0.0], [0.0, 0.0, 50.4]], "symbols": "Na Na O Cl Na Na Na O Cl Na Na Na O Cl Na Na Na O Cl Na Na Na O Cl Na Na Na O Cl Na Na Na O Cl Na Na Na O Cl Na Na Na O Cl Na Na Na O Cl Na Na Na O Cl Na Na Na O Cl Na Hf O O Hf O O Hf O O Hf O O Hf O O Hf O O Hf O O Hf O O Hf O O Hf O O Hf O O Hf O O Hf O O Hf O O Hf O O Hf O O Hf O O Hf O O Hf O O Hf O O Hf O O Hf O O Hf O O Hf O O Hf O O Hf O O Hf O O Hf O O Hf O O Hf O O Hf O O Hf O O Hf O O", "substrate_atoms": 60, "positions_from_the_learned_potential_A": [[-2.21, 1.95, 6.66], [-4.43, 5.99, 7.51], [-2.21, 0.06, 7.68], [-4.43, 3.15, 7.71], [-2.21, 4.52, 9.03], [-2.22, 1.29, 9.52], [-4.43, 3.16, 10.8], [-2.21, 3.12, 10.79], [-4.44, 6.25, 10.89], [-2.22, 1.57, 12.39], [-2.22, 4.7, 12.39], [-4.43, 0.0, 13.95], [-2.22, 0.0, 13.95], [-4.43, 3.13, 13.95], [-2.22, 4.7, 15.52], [-2.22, 1.57, 15.52], [-4.43, 3.13, 17.09], [-2.22, 3.13, 17.09], [-4.43, 0.0, 17.09], [-2.22, 1.57, 18.66], [-2.22, 4.7, 18.66], [-4.43, 6.24, 20.21], [-2.2, 6.23, 20.25], [-4.44, 3.24, 20.36], [-2.07, 4.43, 21.59], [-2.14, 1.42, 22.03], [-4.47, 3.13, 23.45], [-2.29, 3.04, 23.72], [-4.61, 0.41, 22.81], [-2.73, 5.31, 24.15], [-6.64, 1.95, 6.66], [-8.86, 5.99, 7.51], [-6.65, 0.06, 7.68], [-8.86, 3.15, 7.71], [-6.65, 4.52, 9.03], [-6.65, 1.29, 9.52], [-8.86, 3.16, 10.8], [-6.65, 3.12, 10.79], [-0.0, 6.25, 10.89], [-6.65, 1.57, 12.39], [-6.65, 4.7, 12.39], [0.0, 0.0, 13.95], [-6.65, 0.0, 13.95], [0.0, 3.13, 13.95], [-6.65, 4.7, 15.52], [-6.65, 1.57, 15.52], [0.0, 3.13, 17.09], [-6.65, 3.13, 17.09], [0.0, 0.0, 17.09], [-6.65, 1.57, 18.66], [-6.65, 4.7, 18.66], [-8.86, 6.26, 20.22], [-6.66, 0.03, 20.18], [-8.82, 3.15, 20.36], [-6.65, 5.04, 22.07], [-6.72, 1.73, 21.58], [-8.84, 3.5, 24.03], [-6.46, 3.79, 23.91], [-8.81, 0.16, 23.04], [-6.49, 1.66, 24.56], [-0.19, 6.1, 43.4], [-6.83, 6.11, 43.67], [-5.27, 2.05, 43.74], [-6.07, 0.92, 42.15], [-6.89, 2.89, 41.91], [-5.38, 5.03, 41.85], [-5.81, 4.43, 39.88], [-6.39, 0.47, 40.09], [-4.89, 2.58, 39.92], [-5.83, 1.27, 38.24], [-3.61, 1.26, 38.24], [-8.04, 1.27, 38.24], [-5.83, 4.4, 36.48], [-6.57, 0.21, 36.48], [-5.08, 2.32, 36.48], [-5.83, 1.27, 34.72], [-3.61, 1.26, 34.72], [-5.08, 5.45, 34.72], [-5.83, 4.4, 32.96], [-6.57, 0.21, 32.96], [-5.08, 2.32, 32.96], [-5.83, 1.27, 31.21], [-3.61, 1.26, 31.21], [-5.08, 5.45, 31.21], [-5.69, 4.51, 29.48], [-6.37, 0.43, 29.41], [-4.98, 2.61, 29.2], [-5.53, 1.27, 27.55], [-3.54, 0.95, 27.96], [-5.2, 5.32, 27.61], [-6.14, 4.54, 25.8], [-6.78, 0.23, 26.05], [-4.56, 1.74, 25.72], [-3.15, 1.92, 43.4], [-0.92, 1.93, 43.67], [-8.22, 4.14, 43.74], [-0.16, 3.01, 42.15], [-0.98, 4.98, 41.91], [-8.34, 0.85, 41.85], [-8.76, 0.25, 39.88], [-0.48, 2.55, 40.09], [-7.85, 4.67, 39.92], [-8.78, 3.36, 38.24], [-6.57, 3.35, 38.24], [-2.13, 3.36, 38.24], [-8.78, 0.22, 36.48], [-0.66, 2.3, 36.48], [-8.04, 4.41, 36.48], [-8.78, 3.36, 34.72], [-6.57, 3.35, 34.72], [-8.04, 1.27, 34.72], [-8.78, 0.22, 32.96], [-0.66, 2.3, 32.96], [-8.04, 4.41, 32.96], [-8.78, 3.36, 31.21], [-6.57, 3.35, 31.21], [-8.04, 1.27, 31.21], [-8.68, 0.1, 29.51], [-0.72, 2.96, 29.36], [-7.71, 4.53, 29.16], [-8.8, 3.35, 27.5], [-6.66, 3.03, 27.03], [-8.35, 1.3, 27.92], [-0.05, 0.24, 26.31], [-0.44, 2.18, 25.74], [-8.35, 4.6, 25.85], [-6.1, 4.01, 43.4], [-3.88, 4.02, 43.67], [-2.31, 6.23, 43.74], [-3.11, 5.1, 42.15], [-3.94, 0.8, 41.91], [-2.43, 2.94, 41.85], [-2.85, 2.34, 39.88], [-3.43, 4.64, 40.09], [-1.94, 0.49, 39.92], [-2.87, 5.45, 38.24], [-0.66, 5.44, 38.24], [-5.08, 5.45, 38.24], [-2.87, 2.31, 36.48], [-3.61, 4.39, 36.48], [-2.13, 0.23, 36.48], [-2.87, 5.45, 34.72], [-0.66, 5.44, 34.72], [-2.13, 3.36, 34.72], [-2.87, 2.31, 32.96], [-3.61, 4.39, 32.96], [-2.13, 0.23, 32.96], [-2.87, 5.45, 31.21], [-0.66, 5.44, 31.21], [-2.13, 3.36, 31.21], [-2.74, 2.34, 29.43], [-3.4, 4.66, 29.35], [-1.75, 0.65, 29.79], [-3.07, 5.29, 27.34], [-0.9, 5.39, 27.83], [-2.23, 3.26, 27.34], [-2.65, 2.28, 25.62], [-3.99, 4.39, 25.64], [-2.1, 0.23, 25.78]], "relaxed_positions_A": [[-2.21, 1.95, 6.66], [-4.43, 5.99, 7.51], [-2.21, 0.06, 7.68], [-4.43, 3.15, 7.71], [-2.21, 4.52, 9.03], [-2.22, 1.29, 9.52], [-4.43, 3.16, 10.8], [-2.21, 3.12, 10.79], [-4.44, 6.25, 10.89], [-2.22, 1.57, 12.39], [-2.22, 4.7, 12.39], [-4.43, 0.0, 13.95], [-2.22, 0.0, 13.95], [-4.43, 3.13, 13.95], [-2.22, 4.7, 15.52], [-2.22, 1.57, 15.52], [-4.43, 3.13, 17.09], [-2.22, 3.13, 17.09], [-4.43, 0.0, 17.09], [-2.22, 1.57, 18.66], [-2.22, 4.7, 18.66], [-4.43, 6.25, 20.22], [-2.2, 6.23, 20.25], [-4.42, 3.21, 20.32], [-2.06, 4.44, 21.61], [-2.15, 1.42, 22.02], [-4.46, 3.13, 23.49], [-2.29, 3.02, 23.73], [-4.61, 0.4, 22.85], [-2.71, 5.3, 24.17], [-6.64, 1.95, 6.66], [-8.86, 5.99, 7.51], [-6.65, 0.06, 7.68], [-8.86, 3.15, 7.71], [-6.65, 4.52, 9.03], [-6.65, 1.29, 9.52], [-8.86, 3.16, 10.8], [-6.65, 3.12, 10.79], [-0.0, 6.25, 10.89], [-6.65, 1.57, 12.39], [-6.65, 4.7, 12.39], [0.0, 0.0, 13.95], [-6.65, 0.0, 13.95], [0.0, 3.13, 13.95], [-6.65, 4.7, 15.52], [-6.65, 1.57, 15.52], [0.0, 3.13, 17.09], [-6.65, 3.13, 17.09], [0.0, 0.0, 17.09], [-6.65, 1.57, 18.66], [-6.65, 4.7, 18.66], [-8.86, 6.27, 20.22], [-6.67, 0.04, 20.19], [-8.85, 3.13, 20.28], [-6.66, 5.06, 22.08], [-6.72, 1.76, 21.6], [-8.84, 3.51, 24.05], [-6.46, 3.79, 23.93], [-8.86, 0.11, 23.07], [-6.5, 1.68, 24.61], [-0.19, 6.09, 43.42], [-6.83, 6.11, 43.69], [-5.26, 2.05, 43.75], [-6.06, 0.92, 42.17], [-6.89, 2.89, 41.93], [-5.38, 5.02, 41.87], [-5.81, 4.43, 39.9], [-6.39, 0.46, 40.11], [-4.89, 2.58, 39.94], [-5.82, 1.26, 38.26], [-3.61, 1.26, 38.26], [-8.03, 1.27, 38.26], [-5.82, 4.4, 36.5], [-6.57, 0.21, 36.5], [-5.08, 2.32, 36.5], [-5.82, 1.26, 34.74], [-3.61, 1.26, 34.74], [-5.08, 5.45, 34.74], [-5.82, 4.4, 32.98], [-6.57, 0.21, 32.98], [-5.08, 2.32, 32.98], [-5.82, 1.26, 31.23], [-3.61, 1.26, 31.22], [-5.08, 5.45, 31.22], [-5.67, 4.52, 29.49], [-6.36, 0.42, 29.43], [-4.97, 2.61, 29.22], [-5.52, 1.26, 27.57], [-3.53, 0.94, 27.99], [-5.2, 5.32, 27.61], [-6.14, 4.55, 25.82], [-6.79, 0.23, 26.08], [-4.55, 1.71, 25.73], [-3.14, 1.91, 43.42], [-0.92, 1.93, 43.69], [-8.22, 4.14, 43.75], [-0.15, 3.01, 42.17], [-0.98, 4.97, 41.93], [-8.34, 0.84, 41.87], [-8.76, 0.25, 39.9], [-0.48, 2.55, 40.11], [-7.85, 4.67, 39.94], [-8.78, 3.35, 38.26], [-6.57, 3.34, 38.26], [-2.12, 3.36, 38.26], [-8.78, 0.22, 36.5], [-0.66, 2.3, 36.5], [-8.03, 4.41, 36.5], [-8.78, 3.35, 34.74], [-6.57, 3.34, 34.74], [-8.03, 1.27, 34.74], [-8.78, 0.22, 32.98], [-0.66, 2.3, 32.98], [-8.03, 4.41, 32.98], [-8.78, 3.35, 31.23], [-6.57, 3.34, 31.22], [-8.03, 1.27, 31.22], [-8.69, 0.09, 29.53], [-0.71, 2.97, 29.38], [-7.7, 4.53, 29.15], [-8.79, 3.35, 27.52], [-6.64, 3.02, 27.02], [-8.35, 1.31, 27.95], [-0.05, 0.24, 26.34], [-0.43, 2.17, 25.75], [-8.34, 4.6, 25.88], [-6.1, 4.0, 43.42], [-3.87, 4.02, 43.69], [-2.31, 6.23, 43.75], [-3.11, 5.1, 42.17], [-3.93, 0.8, 41.93], [-2.42, 2.93, 41.87], [-2.85, 2.34, 39.9], [-3.43, 4.64, 40.11], [-1.94, 0.49, 39.94], [-2.87, 5.44, 38.26], [-0.66, 5.43, 38.26], [-5.08, 5.45, 38.26], [-2.87, 2.31, 36.5], [-3.61, 4.39, 36.5], [-2.12, 0.23, 36.5], [-2.87, 5.44, 34.74], [-0.66, 5.43, 34.74], [-2.12, 3.36, 34.74], [-2.87, 2.31, 32.98], [-3.61, 4.39, 32.98], [-2.12, 0.23, 32.98], [-2.87, 5.44, 31.23], [-0.66, 5.43, 31.22], [-2.12, 3.36, 31.22], [-2.74, 2.33, 29.44], [-3.39, 4.66, 29.37], [-1.75, 0.66, 29.81], [-3.06, 5.28, 27.36], [-0.9, 5.39, 27.87], [-2.22, 3.25, 27.36], [-2.65, 2.28, 25.64], [-3.98, 4.36, 25.66], [-2.1, 0.22, 25.82]], "largest_force_eV_per_A": 0.066}, "notes_on_the_results": {"warnings": ["Na₃OCl's bare levels, and so the dipole, are those of its partly filled plane, and may be far from a real surface's. So may the line-up, where the crystals hardly bond.", "The joined cell has rearranged, moving an atom of Na in Na₃OCl by 3.3 Å, and another search could end elsewhere."]}, "run_times": ["structure search with the learned potential PET-MAD and D3 (159 atoms): 620 s on 16 vCPUs (AMD EPYC).", "r²SCAN+rVV10 potentials and edges of a bulk crystal in our DFT code, 2 runs (3 to 5 atoms): 4 to 7 s each on 16 vCPUs (AMD EPYC, Intel Xeon).", "HSE06 band edges of a bulk crystal in our DFT code, 2 runs (3 to 5 atoms): 7 to 8 s each on 16 vCPUs (AMD EPYC, Intel Xeon).", "r²SCAN+rVV10 relaxation of a slab in our DFT code, 3 runs (60 to 159 atoms): 38 to 365 s each on 16 vCPUs (AMD EPYC, Intel Xeon).", "r²SCAN+rVV10 single point of a slab in our DFT code, 3 runs (60 to 159 atoms): 37 to 354 s each on 16 vCPUs (Intel Xeon)."]}